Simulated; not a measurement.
{"series": "Core-level shifts of the host's atoms around a guest on a site of As in zinc-blende GaAs", "what_changes": "the guest and the charge, and with them at times the shape or the kind of site", "about": "These values are gathered from the members' own records, and the series may have further members that aren't given here. A pair of members is compared in the methods that have both. The methods disagree on it if two put it in opposite orders, each by more than any stated margin, and it's otherwise too close to tell if one is within that margin. Signs are counted likewise. A percentage is null where the mean size is within the margin. Agreement between methods doesn't show that they're right.", "quantities": [{"quantity": "the Ga 2p shift of the defect's own Ga, or else of the one whose bonds it changes most, or if our count of bonds finds none, of the one within 5.5 Å that has the largest initial-state shift, against its own site in the perfect crystal (or, if it's on none, the mean of the sites), in eV", "methods_and_checks": ["Each is a ΔSCF shift in VASP, with a whole core hole, on r²SCAN's structure in a cell of 216 sites, and is positive for a higher binding energy. A small v is a vacancy. This method missed its lab check: r²SCAN's shifts of hosts' atoms were a mean 56% off those measured for the same bonds at surfaces, at interfaces and in films, mostly too large at charged defects and too small at neutral ones, and its shifts of guests were 89% off. That of Si–H in silicon had the wrong sign, and no metal's line was checked. With one k-point, atoms that should be alike beside a deep defect in silicon can differ in their places and shifts, and the most shifted of them is the one given. This host's narrow gap probably gives it the same error."], "members": [{"member": "B_As(-2)", "note": "The Ga is on or near a site of its own, 2.1 Å from the nearest part of the defect, and has 1 B at 2.08 Å and 3 As at 2.53 Å.", "r²SCAN": -0.98, "HSE06": -1.0, "PBEsol": -0.9}, {"member": "B_As(0)", "note": "The Ga is on or near a site of its own, 2.1 Å from the nearest part of the defect, and has 1 B at 2.09 Å and 3 As at 2.49 to 2.51 Å. With the hole the lowest empty level lies only 0.13 eV in PBEsol above the highest filled one, at this k-point. So some charge may have fallen towards that hole, or another final state may lie close by, and this shift is less sure.", "r²SCAN": -0.41, "HSE06": -0.4, "PBEsol": -0.4}, {"member": "C_As(-1)", "note": "The Ga is on or near a site of its own, 2.0 Å from the nearest part of the defect, and has 1 C at 2.05 Å and 3 As at 2.52 Å.", "r²SCAN": -0.32, "HSE06": -0.32, "PBEsol": -0.3}, {"member": "Cl_As(+2)", "note": "The Ga is on or near a site of its own, 2.8 Å from the nearest part of the defect, and has 3 As at 2.41 Å and 1 Cl at 2.77 Å.", "r²SCAN": 1.01, "HSE06": 1.06, "PBEsol": 0.9}, {"member": "Cl_As(0)", "note": "The Ga is on or near a site of its own, 2.4 Å from the nearest part of the defect, and has 3 As at 2.40 to 2.44 Å and 1 Cl at 2.41 Å.", "r²SCAN": 0.5, "HSE06": 0.51, "PBEsol": 0.42}, {"member": "F_As(+2)", "note": "The Ga is on or near a site of its own, 2.1 Å from the nearest part of the defect, and has 1 F at 2.06 Å and 3 As at 2.42 to 2.49 Å.", "r²SCAN": 0.99, "HSE06": 1.02, "PBEsol": 0.88}, {"member": "F_As(0)", "note": "The Ga is on or near a site of its own, 2.0 Å from the nearest part of the defect, and has 1 F at 2.02 Å and 3 As at 2.41 to 2.49 Å.", "r²SCAN": 0.54, "HSE06": 0.56, "PBEsol": 0.45}, {"member": "Ge_As(-1)", "note": "The Ga is on or near a site of its own, 2.4 Å from the nearest part of the defect, and has 1 Ge at 2.40 Å and 3 As at 2.47 Å.", "r²SCAN": -0.6, "HSE06": -0.61, "PBEsol": -0.55}, {"member": "N_As(0)", "note": "The Ga is on or near a site of its own, 2.1 Å from the nearest part of the defect, and has 1 N at 2.07 Å and 3 As at 2.50 to 2.51 Å.", "r²SCAN": 0.29, "HSE06": 0.31, "PBEsol": 0.25}, {"member": "O_As(+1)", "note": "The Ga is on or near a site of its own, 2.0 Å from the nearest part of the defect, and has 1 O at 2.02 Å and 3 As at 2.45 to 2.51 Å.", "r²SCAN": 0.62, "HSE06": 0.66, "PBEsol": 0.55}, {"member": "S_As(+1)", "note": "The Ga is on or near a site of its own, 2.5 Å from the nearest part of the defect, and has 3 As at 2.44 Å and 1 S at 2.49 Å.", "r²SCAN": 0.63, "HSE06": 0.65, "PBEsol": 0.57}, {"member": "Se_As(+1)", "note": "The Ga is on or near a site of its own, 2.6 Å from the nearest part of the defect, and has 3 As at 2.43 Å and 1 Se at 2.56 Å.", "r²SCAN": 0.57, "HSE06": 0.58, "PBEsol": 0.51}, {"member": "Si_As(-1)", "note": "The Ga is on or near a site of its own, 2.4 Å from the nearest part of the defect, and has 1 Si at 2.37 Å and 3 As at 2.47 Å.", "r²SCAN": -0.6, "HSE06": -0.62, "PBEsol": -0.55}, {"member": "Sn_As(-1)", "note": "The Ga is on or near a site of its own, 2.5 Å from the nearest part of the defect, and has 3 As at 2.46 Å and 1 Sn at 2.53 Å.", "r²SCAN": -0.68, "HSE06": -0.7, "PBEsol": -0.61}, {"member": "Te_As(+1)", "note": "The Ga is on or near a site of its own, 2.7 Å from the nearest part of the defect, and has 3 As at 2.43 Å and 1 Te at 2.68 Å.", "r²SCAN": 0.47, "HSE06": 0.48, "PBEsol": 0.43}], "agreement": {"margin": 0.1, "all methods": {"on_each_member's_sign": {"agree": 15, "disagree": 0}, "on_each_pair's_order": {"agree": 89, "disagree": 0, "too_close_to_tell": 16}}, "HSE06 against r²SCAN": {"on_each_member's_sign": {"agree": 15, "disagree": 0}, "on_each_pair's_order": {"agree": 89, "disagree": 0, "too_close_to_tell": 16}, "mean_difference": 0.01, "mean_absolute_difference_as_percent_of_the_mean_size": 3.1, "mean_absolute_difference_in_changes_between_members_as_percent_of_their_mean_size": 3.3}, "PBEsol against r²SCAN": {"on_each_member's_sign": {"agree": 15, "disagree": 0}, "on_each_pair's_order": {"agree": 89, "disagree": 0, "too_close_to_tell": 16}, "mean_difference": -0.0253, "mean_absolute_difference_as_percent_of_the_mean_size": 10.2, "mean_absolute_difference_in_changes_between_members_as_percent_of_their_mean_size": 10.2}}}, {"quantity": "the As 3d shift of any As that is bonded to H, or else of the defect's own As, or else of the one whose bonds it changes most, or if our count of bonds finds none, of the one within 5.5 Å that has the largest initial-state shift, against its own site in the perfect crystal (or, if it's on none, the mean of the sites), in eV", "methods_and_checks": ["Each is a ΔSCF shift in VASP, with a whole core hole, on r²SCAN's structure in a cell of 216 sites, and is positive for a higher binding energy. A small v is a vacancy. This method missed its lab check: r²SCAN's shifts of hosts' atoms were a mean 56% off those measured for the same bonds at surfaces, at interfaces and in films, mostly too large at charged defects and too small at neutral ones, and its shifts of guests were 89% off. That of Si–H in silicon had the wrong sign, and no metal's line was checked. This PAW file for As freezes the shallow 3d shell that holds the hole, which can put its shifts off, above all beside O or F. With one k-point, atoms that should be alike beside a deep defect in silicon can differ in their places and shifts, and the most shifted of them is the one given. This host's narrow gap probably gives it the same error."], "members": [{"member": "B_As(-2)", "note": "The As is on or near a site of its own, 3.9 Å from the nearest part of the defect, and has 4 Ga at 2.45 to 2.53 Å. It was chosen for its initial-state shift.", "r²SCAN": -0.57, "HSE06": -0.57, "PBEsol": -0.53}, {"member": "B_As(0)", "note": "The As is on or near a site of its own, 4.4 Å from the nearest part of the defect, and has 4 Ga at 2.40 to 2.49 Å. It was chosen for its initial-state shift. With the hole the lowest empty level lies only 0.18 eV in PBEsol above the highest filled one, at this k-point. So some charge may have fallen towards that hole, or another final state may lie close by, and this shift is less sure.", "r²SCAN": 0.2, "HSE06": 0.21, "PBEsol": 0.16}, {"member": "C_As(-1)", "note": "The As is on or near a site of its own, 3.9 Å from the nearest part of the defect, and has 4 Ga at 2.45 to 2.52 Å. It was chosen for its initial-state shift.", "r²SCAN": -0.29, "HSE06": -0.3, "PBEsol": -0.27}, {"member": "Cl_As(+2)", "note": "The As is on or near a site of its own, 4.1 Å from the nearest part of the defect, and has 4 Ga at 2.41 to 2.48 Å. It was chosen for its initial-state shift.", "r²SCAN": 0.54, "HSE06": 0.55, "PBEsol": 0.5}, {"member": "Cl_As(0)", "note": "The As is on or near a site of its own, 3.8 Å from the nearest part of the defect, and has 4 Ga at 2.46 to 2.79 Å. Another As's initial-state shift in r²SCAN is the other way, +0.16 eV against this one's -0.05.", "r²SCAN": -0.15, "HSE06": -0.14, "PBEsol": -0.13}, {"member": "F_As(+2)", "note": "The As is on or near a site of its own, 4.7 Å from the nearest part of the defect, and has 4 Ga at 2.39 to 2.49 Å. It was chosen for its initial-state shift.", "r²SCAN": 0.57, "HSE06": 0.58, "PBEsol": 0.53}, {"member": "F_As(0)", "note": "The As is on or near a site of its own, 3.9 Å from the nearest part of the defect, and has 4 Ga at 2.47 to 2.50 Å. It was chosen for its initial-state shift.", "r²SCAN": 0.1, "HSE06": 0.11, "PBEsol": 0.08}, {"member": "Ge_As(-1)", "note": "The As is on or near a site of its own, 4.0 Å from the nearest part of the defect, and has 4 Ga at 2.44 to 2.47 Å. It was chosen for its initial-state shift.", "r²SCAN": -0.28, "HSE06": -0.29, "PBEsol": -0.26}, {"member": "N_As(0)", "note": "The As is on or near a site of its own, 3.9 Å from the nearest part of the defect, and has 4 Ga at 2.45 to 2.50 Å. It was chosen for its initial-state shift.", "r²SCAN": -0.02, "HSE06": -0.02, "PBEsol": -0.02}, {"member": "O_As(+1)", "note": "The As is on or near a site of its own, 4.5 Å from the nearest part of the defect, and has 4 Ga at 2.39 to 2.48 Å. It was chosen for its initial-state shift.", "r²SCAN": 0.37, "HSE06": 0.38, "PBEsol": 0.34}, {"member": "S_As(+1)", "note": "The As is on or near a site of its own, 4.0 Å from the nearest part of the defect, and has 4 Ga at 2.44 to 2.47 Å. It was chosen for its initial-state shift.", "r²SCAN": 0.28, "HSE06": 0.28, "PBEsol": 0.26}, {"member": "Se_As(+1)", "note": "The As is on or near a site of its own, 4.0 Å from the nearest part of the defect, and has 4 Ga at 2.43 to 2.47 Å. It was chosen for its initial-state shift.", "r²SCAN": 0.28, "HSE06": 0.28, "PBEsol": 0.26}, {"member": "Si_As(-1)", "note": "The As is on or near a site of its own, 4.0 Å from the nearest part of the defect, and has 4 Ga at 2.44 to 2.47 Å. It was chosen for its initial-state shift.", "r²SCAN": -0.28, "HSE06": -0.28, "PBEsol": -0.26}, {"member": "Sn_As(-1)", "note": "The As is on or near a site of its own, 4.1 Å from the nearest part of the defect, and has 4 Ga at 2.43 to 2.46 Å. It was chosen for its initial-state shift.", "r²SCAN": -0.28, "HSE06": -0.28, "PBEsol": -0.26}, {"member": "Te_As(+1)", "note": "The As is on or near a site of its own, 4.1 Å from the nearest part of the defect, and has 4 Ga at 2.43 to 2.46 Å. It was chosen for its initial-state shift.", "r²SCAN": 0.27, "HSE06": 0.28, "PBEsol": 0.26}], "agreement": {"margin": 0.1, "all methods": {"on_each_member's_sign": {"agree": 13, "disagree": 0, "too_close_to_tell": 2}, "on_each_pair's_order": {"agree": 87, "disagree": 0, "too_close_to_tell": 18}}, "HSE06 against r²SCAN": {"on_each_member's_sign": {"agree": 13, "disagree": 0, "too_close_to_tell": 2}, "on_each_pair's_order": {"agree": 88, "disagree": 0, "too_close_to_tell": 17}, "mean_difference": 0.00333, "mean_absolute_difference_as_percent_of_the_mean_size": 2.0, "mean_absolute_difference_in_changes_between_members_as_percent_of_their_mean_size": 1.9}, "PBEsol against r²SCAN": {"on_each_member's_sign": {"agree": 13, "disagree": 0, "too_close_to_tell": 2}, "on_each_pair's_order": {"agree": 87, "disagree": 0, "too_close_to_tell": 18}, "mean_difference": -0.00533, "mean_absolute_difference_as_percent_of_the_mean_size": 8.0, "mean_absolute_difference_in_changes_between_members_as_percent_of_their_mean_size": 7.7}}}]}